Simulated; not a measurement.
{"property": "nucleation of a metal on a surface: a small cluster, flat against heaped", "metal": "Zn", "atoms": 2, "substrate": "Si(111), with one CH₃ on each top Si atom", "series": ["Zn clusters on Si(111), with one CH₃ on each top Si atom, by the number of atoms", "Clusters of 2 atoms on Si(111), with one CH₃ on each top Si atom, by the metal", "Clusters of 2 Zn atoms, by the substrate"], "slab": "The slab was cut from the bulk crystal, with 3 bilayers and an H-capped back. The lowest bilayer and its H are held. Its cell has 99 atoms. A cluster on top may be only metastable, and bindings can't be compared between metals here.", "method": "Plane-wave PAW DFT, with a dipole correction, a 2×2 k-mesh and 0.03 eV of Gaussian smearing, from which the energies are extrapolated to none. r²SCAN+rVV10 (cutoff 510 eV) chose the structures. PBEsol (510 eV) and rev-vdW-DF2 (510 eV) relaxed those again wherever they give a value, with no wider search. All are on r²SCAN+rVV10's lattice. HSE06+D3(BJ) (510 eV) gives single points on r²SCAN+rVV10's structures. In the DFT code each final energy had a search for lower electronic states with collinear spins, which doesn't try every magnetic order. There is no spin–orbit, zero-point or thermal term, and no vibrations were calculated. The free atom is in each method's lowest state, which needn't be the real atom's.", "search": "The learned potentials PET-MAD-S v1.6.0 and PET-OMat-S v1.0.0 (with D3) and a third one relaxed 350 random, grown and altered starts, and any that split or came within 4.3 Å of its periodic image was dropped. r²SCAN+rVV10 at 450 eV on a 1×1 k-mesh shifted off Γ began to relax 11 of their low structures, and went on with 8, of which 5 had the full settings. A potential also chose some of the relaxations' steps, but every structure here ends on DFT's own forces (at most 0.06 eV/Å, or 0.08 in the other relaxed methods).", "definitions": "A cluster is heaped if an atom sits on top of others, or stands over 1.2 Å above one and clearly further from the slab, so an upright one counts. Any other is called flat, and can be tilted, puckered or even three-dimensional. Either may be a saddle. One under which a bond of the slab has parted counts apart, as reacted. Reactions, alloying and defects weren't searched for. But for their difference, the energies are of the lower of flat and heaped, and a positive binding is a gain.", "known_errors": "This method missed our own marks against measurements. In r²SCAN+rVV10, dimers' binding on metals had a median error of 47% (0.09 eV; always guessing the measured median gives 34%), too strong in 6 of 14, with the right sign in 10 of 11 changes over 0.1 eV. Lone atoms' binding, nearly all on metals, had a median error of 26% (0.53 eV; always guessing the measured median gives 15%), too strong in 21 of 26, with the right sign in 48 of 62 changes over 0.1 eV. Whether the flat cluster of six is the lower gave the observed wetting in 50 of 59 pairs, and wrongly said 'wets' in 9 and 'does not wet' in 0, while guessing that metals alone are wetted gets 50. No nitride, silica or passivated face was among these. A search of twice the effort from another seed, on 25 random pairs of this sort, ended over 0.1 eV lower for 8 of 129 structures and as much higher for 1 (by at most 1.2 eV, or 11% of that one's binding against free atoms). It found 6 forms that the first hadn't, and missed 3. With a denser mesh (and a metal one layer thicker) or a wider sheet, the binding per atom of 12 clusters of four against free atoms moved by at most 0.09 eV (2%). Heaped less flat moved by at most 0.11 eV (10% of its mean size), but for one case whose new search missed the lowest heap, by 2.0 eV.", "energies_eV": {"heaped less flat, for the whole cluster (positive if flat is lower)": {"r²SCAN+rVV10": 0.11, "PBEsol": 0.04, "HSE06+D3(BJ)": 0.16}, "binding per atom, against lone adatoms": {"r²SCAN+rVV10": 0.06, "PBEsol": 0.07, "rev-vdW-DF2": 0.02, "HSE06+D3(BJ)": 0.04}, "binding of the last atom, against a lone adatom": {"r²SCAN+rVV10": 0.11, "PBEsol": 0.14, "rev-vdW-DF2": 0.04, "HSE06+D3(BJ)": 0.08}, "energy per atom over the bulk metal": {"r²SCAN+rVV10": 1.52, "PBEsol": 1.47, "rev-vdW-DF2": 0.99}, "binding per atom, against free atoms": {"r²SCAN+rVV10": 0.16, "PBEsol": 0.11, "rev-vdW-DF2": 0.11, "HSE06+D3(BJ)": 0.24}}, "agreement_on_the_sign": {"heaped less flat, for the whole cluster (positive if flat is lower)": "too close to tell, as a value is within 0.05 eV of zero", "binding per atom, against lone adatoms": "too close to tell, as a value is within 0.04 eV of zero"}, "changes_of_form": ["In rev-vdW-DF2 the heaped cluster fell apart."], "structures_in_r²SCAN+rVV10": {"surface_cell_ang": [[11.53, 0.0], [-5.77, 9.99]], "flat": {"shape": "a line", "raised_atoms": 0, "distances_between_neighbours_ang": [2.94], "each_atom's_nearest_in_the_slab_ang": ["H 3.02, H 3.20, H 3.39, H 3.42", "H 3.08, H 3.11, H 3.35, H 3.42"], "heights_over_the_clean_slab's_highest_atom_but_H_ang": [3.16, 3.16], "largest_move_of_a_slab_atom_but_H_ang": 0.01, "bader_charge_e": 0.04, "atoms'_Hirshfeld_moments_muB": [0.0, 0.0], "moment_of_the_cell_muB": 0.0, "highest_filled_and_lowest_empty_level_on_the_mesh_from_the_vacuum_eV": [-4.1, -2.86], "binding_within_the_cluster_lifted_off_and_frozen_eV": 0.08, "binding_of_that_frozen_cluster_to_the_slab_eV": 0.25, "distance_to_its_periodic_image_ang": 8.6, "atoms_from_its_middle_ang": ["Zn -0.78 1.24 0.00", "Zn 0.78 -1.24 0.00"], "nearest_slab_atoms_ang": ["H 0.07 0.48 -2.79", "H -0.43 -1.78 -2.78", "H 1.70 -0.22 -2.79", "H -2.34 1.54 -2.78", "H -0.22 3.11 -2.77", "H 2.00 -2.84 -2.77", "H -2.14 -0.22 -2.78"]}, "heaped": {"shape": "a line", "raised_atoms": 1, "distances_between_neighbours_ang": [2.92], "each_atom's_nearest_in_the_slab_ang": ["H 3.09, H 3.11, H 3.13", "H 5.00"], "heights_over_the_clean_slab's_highest_atom_but_H_ang": [3.19, 5.34], "largest_move_of_a_slab_atom_but_H_ang": 0.01, "bader_charge_e": 0.02, "atoms'_Hirshfeld_moments_muB": [0.0, 0.0], "moment_of_the_cell_muB": 0.0, "highest_filled_and_lowest_empty_level_on_the_mesh_from_the_vacuum_eV": [-4.04, -2.81], "binding_within_the_cluster_lifted_off_and_frozen_eV": 0.08, "binding_of_that_frozen_cluster_to_the_slab_eV": 0.14, "distance_to_its_periodic_image_ang": 9.9, "atoms_from_its_middle_ang": ["Zn -0.93 -0.34 -1.08", "Zn 0.93 0.34 1.08"], "nearest_slab_atoms_ang": ["H -0.08 0.64 -3.88", "H -0.58 -1.64 -3.88", "H -2.31 -0.07 -3.87"]}}, "states_in_HSE06+D3(BJ)": {"flat": {"moment_of_the_cell_muB": 0.0, "highest_filled_and_lowest_empty_level_on_the_mesh_from_the_vacuum_eV": [-4.34, -2.67]}, "heaped": {"moment_of_the_cell_muB": 0.0, "highest_filled_and_lowest_empty_level_on_the_mesh_from_the_vacuum_eV": [-4.3, -2.64]}, "clean slab": {"band_edges_from_the_vacuum_on_a_3x3_mesh_through_Gamma_eV": [-4.23, -2.56]}, "D3's_part_of_heaped_less_flat_which_can_jump_with_coordination_eV": 0.16}, "lone_adatom": {"binding_against_the_free_atom_eV": {"r²SCAN+rVV10": 0.11, "PBEsol": 0.04, "rev-vdW-DF2": 0.09, "HSE06+D3(BJ)": 0.19}, "in_r²SCAN+rVV10": {"each_atom's_nearest_in_the_slab_ang": ["H 3.17, H 3.19, H 3.22, H 3.60, H 3.64"], "heights_over_the_clean_slab's_highest_atom_but_H_ang": [3.18], "largest_move_of_a_slab_atom_but_H_ang": 0.01, "bader_charge_e": 0.02, "atoms'_Hirshfeld_moments_muB": [0.0], "moment_of_the_cell_muB": 0.0, "highest_filled_and_lowest_empty_level_on_the_mesh_from_the_vacuum_eV": [-4.04, -2.81]}}, "free_atom's_unpaired_electrons": {"r²SCAN+rVV10": 0.0, "PBEsol": 0.0, "rev-vdW-DF2": 0.0, "HSE06+D3(BJ)": 0.0}, "bulk_metal_cohesive_energy_eV": {"r²SCAN+rVV10": 1.69, "PBEsol": 1.58, "rev-vdW-DF2": 1.1}, "clean_slab_in_r²SCAN+rVV10": {"band_edges_from_the_vacuum_on_a_3x3_mesh_through_Gamma_eV": [-3.96, -2.72]}, "run_times": ["relaxations with a learned potential, and not DFT, 4 runs (100 to 101 atoms): 1 to 12 s each on one shared H100.", "search for a cluster's structures on the learned potential PET-MAD-S v1.6.0, 2 runs (100 to 101 atoms): 191 to 348 s each on 8 vCPUs (AMD EPYC).", "search for a cluster's structures on the learned potential PET-OMat-S v1.0.0, 2 runs (100 to 101 atoms): 362 to 676 s each on 8 vCPUs (AMD EPYC).", "r²SCAN+rVV10 points of a first look at a cluster (first steps chosen on PET-MAD-S v1.6.0, corrected to them), in the DFT code, 9 runs (100 to 101 atoms): 15 to 19 s each on one H100.", "r²SCAN+rVV10 points of a first look at a cluster (first steps chosen on PET-OMat-S v1.0.0, corrected to them), in the DFT code, 7 runs (100 to 101 atoms): 16 to 48 s each on one H100.", "r²SCAN+rVV10 points that relax a cluster (first steps chosen on PET-OMat-S v1.0.0, corrected to them), in the DFT code, 2 runs (101 atoms): 16 to 18 s each on one H100.", "r²SCAN+rVV10 points that relax a cluster, with the search for lower states (first steps chosen on PET-OMat-S v1.0.0, corrected to them), in the DFT code (101 atoms): 22 s on one H100.", "r²SCAN+rVV10 points that relax a cluster, with the search for lower states (first steps chosen on PET-MAD-S v1.6.0, corrected to them), in the DFT code, 5 runs (100 to 101 atoms): 24 to 40 s each on one H100.", "PBEsol points that relax a cluster, with the search for lower states (first steps chosen on PET-MAD-S v1.6.0, corrected to them), in the DFT code, 3 runs (100 to 101 atoms): 20 to 22 s each on one H100.", "rev-vdW-DF2 points that relax a cluster, with the search for lower states (first steps chosen on PET-MAD-S v1.6.0, corrected to them), in the DFT code, 3 runs (100 to 101 atoms): 19 to 40 s each on one H100.", "HSE06+D3(BJ) single point of a cluster on its slab, with the search for lower states, in the DFT code, 3 runs (100 to 101 atoms): 30 to 32 s each on one H100.", "r²SCAN+rVV10 single points of a cluster lifted off its slab, with the search for lower states, in the DFT code, 2 runs (2 atoms): 9 to 10 s each on one H100.", "r²SCAN+rVV10 relaxation of a clean slab (99 atoms): 93 s on 16 vCPUs (AMD EPYC).", "test of whether clusters break a slab's bonds, on the learned potential PET-MAD-S v1.6.0 (103 atoms): 89 s on 4 vCPUs (Intel Xeon).", "test of whether clusters break a slab's bonds, on the learned potential PET-OMat-S v1.0.0 (103 atoms): 139 s on 4 vCPUs (Intel Xeon).", "drawing of a cluster's random starts, 14 runs (100 to 105 atoms): 2 to 5 s each on 4 vCPUs (AMD EPYC, Intel Xeon).", "r²SCAN+rVV10 points of a first look at a cluster, in the DFT code, 2 runs (100 atoms): 9 to 11 s each on one H100.", "r²SCAN+rVV10 points that relax a cluster, with the search for lower states, in the DFT code (100 atoms): 17 s on one H100.", "PBEsol relaxation of a clean slab, 2 runs (99 atoms): 16 to 75 s each on 16 vCPUs (AMD EPYC).", "rev-vdW-DF2 relaxation of a clean slab, 2 runs (99 atoms): 27 to 80 s each on 16 vCPUs (AMD EPYC).", "r²SCAN+rVV10 single point of a clean slab, with the search for lower states, in the DFT code (99 atoms): 90 s on 16 vCPUs (AMD EPYC).", "r²SCAN+rVV10 states of a free atom in the DFT code (1 atoms): 29 s on 8 vCPUs (AMD EPYC).", "r²SCAN+rVV10 relaxation of a bulk metal in the DFT code (2 atoms): 12 s on 8 vCPUs (AMD EPYC).", "r²SCAN+rVV10 single point of a clean slab, for its band edges, in the DFT code (99 atoms): 9 s on one H200.", "PBEsol single point of a clean slab, with the search for lower states, in the DFT code (99 atoms): 69 s on 16 vCPUs (AMD EPYC).", "PBEsol states of a free atom in the DFT code (1 atoms): 13 s on 8 vCPUs (AMD EPYC).", "PBEsol relaxation of a bulk metal in the DFT code (2 atoms): 9 s on 8 vCPUs (AMD EPYC).", "rev-vdW-DF2 single point of a clean slab, with the search for lower states, in the DFT code (99 atoms): 63 s on 16 vCPUs (AMD EPYC).", "rev-vdW-DF2 states of a free atom in the DFT code (1 atoms): 20 s on 8 vCPUs (AMD EPYC).", "rev-vdW-DF2 relaxation of a bulk metal in the DFT code (2 atoms): 12 s on 8 vCPUs (AMD EPYC).", "HSE06+D3(BJ) single point of a clean slab, with the search for lower states, in the DFT code (99 atoms): 29 s on one H100.", "HSE06+D3(BJ) states of a free atom in the DFT code (1 atoms): 50 s on 8 vCPUs (AMD EPYC).", "HSE06+D3(BJ) single point of a clean slab, for its band edges, in the DFT code (99 atoms): 12 s on one H200."]}